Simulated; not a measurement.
{"title": "Ordered monolayers of R–SO₃H (R = phenyl) on bare Rh(111)", "method": "Plane-wave PAW DFT in VASP 6.6.1, at 0 K with no vibrations. rev-vdW-DF2 relaxed the structures, and r²SCAN+rVV10, optB88-vdW and BEEF-vdW are single points on those. The three vdW-DFs use VASP's recommended PAW datasets at 500 eV, and r²SCAN+rVV10 harder ones at 600 eV. The single points have real-space projectors, a dipole correction and on a metal a finer mesh of k-points than the relaxations. Smearing is Gaussian, of 0.15 eV on a metal and otherwise 0.03, and energies are extrapolated to none. At each density, rigid molecules with extended chains were packed from random starts, the learned potential PET-MAD-S with D3 relaxed and varied the best of those, and DFT relaxed the lowest few. The free molecule is the lowest of up to four conformers, with its chain extended. Further searches started with a ring lying flat on the face, and at each density also with an upright molecule beside it. That one had to stay bound to the face.", "known_errors": "This kind of calculation missed our marks against measured monolayers, each of which was compared at its measured density, or else at the one with the lowest energy per molecule. For 33 layers the change of work function was off by 0.5 to 0.6 eV (69 to 87%, by the functional), mostly too negative, which is about as poor as guessing one value. Only 8 of those were measured from a clean face, and there rev-vdW-DF2 was off by 0.4 eV (56%). The tilts of 22 were off by 23° (109%), mostly too large. The thicknesses of 13 were off by 18%, and the densities of 18 by 19%, both mostly too small. The energies are unchecked. A second, harder search of 55 random layers found a packing over 0.1 eV lower for 3 of them, by up to 0.3 eV (16%). It moved their changes of work function, which depend strongly on the packing, by about 0.14 eV (12%) on average, and by up to 1.6 eV. Finer k-points moved 16 layers' energies by at most 0.02 eV (0.3% on average). The layer is a perfect crystal with at most three molecules in its cell, on a flat face. So small a cell can space the heads unevenly, which overstates a layer's crowding. A real layer has disordered chains, domains and pinholes, and may rebuild the face, as thiolates do on Cu, Ag and Au by binding adatoms. The search started from the stated form of the head, with acidic protons free to move, so another form may be lower. No barrier to forming the layer, or to its falling apart, was calculated. The energies leave out the entropy that a gas loses on binding, and any solvent, so they don't by themselves say which density forms. ", "face": {"name": "bare Rh(111)", "made": "The slab was cut from the bulk crystal, with 4 atomic layers. The lowest 2 are held at the bulk's places. It keeps the lattice constants of r²SCAN+rVV10, and was relaxed again in each layer's own cell.", "caveat": "In r²SCAN+rVV10 this slab is slightly lower with weak magnetic moments, which are probably an artefact of the functional."}, "molecule": {"formula": "C₆H₆O₃S", "smiles": "OS(=O)(=O)c1ccccc1", "R": "phenyl"}, "equation": "R–SO₃H → RSO₃* + ½ H₂", "notation": "* marks what is on the face, and a negative energy is downhill from the clean face and the gas. A tilt is from the face's normal, and the thickness runs from the clean face's highest atom to each molecule's highest, both other than H, and is averaged over the cell's molecules. The change of work function is that of the vacuum level over the face, against that under the slab.", "layers": [{"molecules_per_nm²": 4.6, "area_per_molecule_Å²": 21.7, "molecules_in_the_cell": 2, "k_points": "5×9", "energy_of_the_equation_per_molecule_eV": {"rev-vdW-DF2": -1.43, "r²SCAN+rVV10": -1.83, "optB88-vdW": -1.67, "BEEF-vdW": -0.82}, "energy_per_area_in_rev-vdW-DF2_eV_per_nm²": -6.6, "change_of_work_function_eV": {"rev-vdW-DF2": -2.78, "r²SCAN+rVV10": -2.74, "optB88-vdW": -2.75, "BEEF-vdW": -2.56}, "work_function_of_the_clean_slab_eV": {"rev-vdW-DF2": 5.46, "r²SCAN+rVV10": 5.25, "optB88-vdW": 5.47, "BEEF-vdW": 5.36}, "tilt_of_each_tail_degrees": [1, 1], "thickness_Å": 7.1, "each_molecule's_bonds_to_the_face_Å": ["O–Rh 2.19, O–Rh 2.21, O–Rh 2.21", "O–Rh 2.19, O–Rh 2.20, O–Rh 2.21"], "packings_relaxed_with_the_potential": 80, "DFT's_other_packings_above_it_eV_per_molecule": [0.02, 0.16]}, {"molecules_per_nm²": 4.02, "area_per_molecule_Å²": 24.9, "molecules_in_the_cell": 2, "k_points": "5×8", "energy_of_the_equation_per_molecule_eV": {"rev-vdW-DF2": -1.48, "r²SCAN+rVV10": -1.84, "optB88-vdW": -1.71, "BEEF-vdW": -1.06}, "energy_per_area_in_rev-vdW-DF2_eV_per_nm²": -6.0, "change_of_work_function_eV": {"rev-vdW-DF2": -2.66, "r²SCAN+rVV10": -2.63, "optB88-vdW": -2.61, "BEEF-vdW": -2.44}, "work_function_of_the_clean_slab_eV": {"rev-vdW-DF2": 5.45, "r²SCAN+rVV10": 5.25, "optB88-vdW": 5.45, "BEEF-vdW": 5.36}, "tilt_of_each_tail_degrees": [1, 1], "thickness_Å": 7.2, "each_molecule's_bonds_to_the_face_Å": ["O–Rh 2.20, O–Rh 2.21, O–Rh 2.22", "O–Rh 2.20, O–Rh 2.21, O–Rh 2.22"], "packings_relaxed_with_the_potential": 80, "DFT's_other_packings_above_it_eV_per_molecule": [0.04, 0.05]}, {"molecules_per_nm²": 3.22, "area_per_molecule_Å²": 31.1, "molecules_in_the_cell": 2, "k_points": "5×6", "energy_of_the_equation_per_molecule_eV": {"rev-vdW-DF2": -1.99, "r²SCAN+rVV10": -2.4, "optB88-vdW": -2.06, "BEEF-vdW": -1.06}, "energy_per_area_in_rev-vdW-DF2_eV_per_nm²": -6.4, "change_of_work_function_eV": {"rev-vdW-DF2": -0.22, "r²SCAN+rVV10": -0.1, "optB88-vdW": -0.17, "BEEF-vdW": 0.01}, "work_function_of_the_clean_slab_eV": {"rev-vdW-DF2": 5.46, "r²SCAN+rVV10": 5.25, "optB88-vdW": 5.47, "BEEF-vdW": 5.37}, "tilt_of_each_tail_degrees": [89, 55], "thickness_Å": 5.0, "each_molecule's_bonds_to_the_face_Å": ["O–Rh 2.12, C–Rh 2.14, C–Rh 2.15, C–Rh 2.15, C–Rh 2.15, O–Rh 2.18, C–Rh 2.23, C–Rh 2.34", "O–Rh 2.18"], "packings_relaxed_with_the_potential": 58, "doubts": ["Some of these results are doubtful; see the notes after them."], "notes_on_the_results": {"doubts": ["A ring has leant over, and binds the metal through its own carbons, so its values are unlike an upright layer's, which in BEEF-vdW is often the lower."]}}], "between_the_densities": {"molecules_per_nm²_with_the_lowest_energy_per_molecule": {"rev-vdW-DF2": 3.22, "r²SCAN+rVV10": 3.22, "optB88-vdW": 3.22, "BEEF-vdW": 3.22}, "one_density_is_within_0.05_eV_of_the_lowest_in_every_method": true, "energy_of_each_added_molecule_eV": {"from 3.22 to 4.02 per nm²": {"rev-vdW-DF2": 0.5, "r²SCAN+rVV10": 0.4, "optB88-vdW": -0.3, "BEEF-vdW": -1.0}, "from 4.02 to 4.60 per nm²": {"rev-vdW-DF2": -1.1, "r²SCAN+rVV10": -1.7, "optB88-vdW": -1.4, "BEEF-vdW": 0.8}}, "note": "An added molecule's energy is a small difference between two layers, which magnifies their errors several times."}, "structure_of_one_layer": {"molecules_per_nm²": 4.6, "cell_Å": [[-6.696, -6.959, 0.0], [4.018, -2.32, 0.0], [0.0, 0.0, 30.0]], "atoms_Å": ["Rh 2.68 -3.09 1.00 held", "Rh 0.00 -1.55 3.19 held", "Rh 1.34 -2.32 5.36", "Rh 2.68 -3.11 7.54", "Rh 0.00 -3.09 1.00 held", "Rh 1.34 -3.87 3.19 held", "Rh -1.33 -2.32 5.35", "Rh -0.03 -3.11 7.53", "Rh -2.68 -7.73 1.00 held", "Rh -5.36 -6.19 3.19 held", "Rh -4.02 -6.96 5.39", "Rh -2.69 -7.74 7.55", "Rh 1.34 -0.77 1.00 held", "Rh 2.68 -1.55 3.19 held", "Rh 0.00 0.00 5.39", "Rh 1.34 -0.76 7.55", "Rh -1.34 -5.41 1.00 held", "Rh 0.00 -6.19 3.19 held", "Rh -2.68 -4.65 5.35", "Rh -1.33 -5.38 7.53", "Rh -4.02 -5.41 1.00 held", "Rh -2.68 -6.19 3.19 held", "Rh -1.34 -6.96 5.36", "Rh -4.00 -5.41 7.54", "Rh -2.68 -3.09 1.00 held", "Rh -1.34 -3.87 3.19 held", "Rh -0.00 -4.64 5.35", "Rh -2.68 -3.09 7.47", "O -1.30 -5.46 9.72", "S -1.30 -6.88 10.14", "O -2.52 -7.62 9.75", "O -0.05 -7.58 9.74", "C -1.27 -6.85 11.90", "C -1.66 -5.69 12.58", "C -1.63 -5.69 13.98", "C -1.23 -6.83 14.67", "C -0.86 -7.99 13.98", "C -0.88 -8.01 12.58", "H -1.98 -4.82 12.01", "H -1.94 -4.80 14.52", "H -1.20 -6.83 15.77", "H -0.54 -8.88 14.52", "H -0.58 -8.89 12.02", "O 0.05 -3.10 9.73", "S 1.29 -2.40 10.14", "O 2.52 -3.12 9.74", "O 1.32 -0.96 9.75", "C 1.29 -2.42 11.91", "C 2.49 -2.18 12.58", "C 2.49 -2.19 13.97", "C 1.31 -2.43 14.67", "C 0.11 -2.66 13.99", "C 0.09 -2.65 12.59", "H 3.40 -2.01 12.00", "H 3.43 -2.02 14.50", "H 1.32 -2.44 15.77", "H -0.81 -2.82 14.54", "H -0.83 -2.81 12.03"]}, "run_times": ["rev-vdW-DF2 relaxation of a molecule in VASP, with the learned potential PET-MAD-S choosing the steps (16 atoms): 421 s on 32 vCPUs (Intel Xeon).", "single points of a molecule in VASP, in rev-vdW-DF2, optB88-vdW, BEEF-vdW (16 atoms): 269 s on 32 vCPUs (AMD EPYC).", "single points of a molecule in VASP, in r²SCAN+rVV10 (16 atoms): 225 s on 32 vCPUs (AMD EPYC).", "rev-vdW-DF2 relaxation of a molecule in VASP, with the learned potential PET-MAD-S choosing the steps (2 atoms): 160 s on 8 vCPUs (AMD EPYC).", "single points of a molecule in VASP, in rev-vdW-DF2, optB88-vdW, BEEF-vdW (2 atoms): 206 s on 8 vCPUs (AMD EPYC).", "single points of a molecule in VASP, in r²SCAN+rVV10 (2 atoms): 183 s on 8 vCPUs (AMD EPYC).", "search over packings with the learned potential PET-MAD-S and D3, 5 runs (58 to 70 atoms): 212 to 563 s each on 32 vCPUs (AMD EPYC, Intel Xeon).", "rev-vdW-DF2 relaxation in VASP, with the learned potential PET-MAD-S choosing the steps, 7 runs (58 to 70 atoms): 1,788 to 5,038 s each on 32 vCPUs (AMD EPYC).", "rev-vdW-DF2 relaxation in VASP, with the learned potential PET-MAD-S choosing the steps, 13 runs (20 to 40 atoms): 1,111 to 3,540 s each on 16 vCPUs (AMD EPYC, Intel Xeon).", "single points in VASP, in rev-vdW-DF2, optB88-vdW, BEEF-vdW, 6 runs (58 to 70 atoms): 3,169 to 8,268 s each on 32 vCPUs (AMD EPYC, Intel Xeon).", "single points in VASP, in rev-vdW-DF2, optB88-vdW, BEEF-vdW, 6 runs (28 to 40 atoms): 3,956 to 5,861 s each on 16 vCPUs (AMD EPYC, Intel Xeon).", "single points in VASP, in r²SCAN+rVV10, 6 runs (28 to 70 atoms): 3,863 to 10,881 s each on 32 vCPUs (AMD EPYC, Intel Xeon).", "single points in VASP, in rev-vdW-DF2, with spin, 3 runs (58 to 70 atoms): 1,073 to 3,088 s each on 32 vCPUs (AMD EPYC, Intel Xeon).", "search over packings with the learned potential PET-MAD-S and D3, 2 runs (35 atoms): 113 to 176 s each on 16 vCPUs (AMD EPYC, Intel Xeon)."]}